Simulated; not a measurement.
{"series": "Paramagnetic pairs with a vacancy of O in zircon, ZrSiO₄, at the charge -2", "what_changes": "its partner (a small v is a vacancy)", "about": "These values are gathered from the members' own records, and the series may have further members that aren't given here. A pair of members is compared in the methods that have both. The methods disagree on it if two put it in opposite orders, each by more than any stated margin, and it's otherwise too close to tell if one is within that margin. Signs are counted likewise. A percentage is null where the mean size is within the margin. Agreement between methods doesn't show that they're right.", "quantities": [{"quantity": "the principal hyperfine coupling of ¹⁷O, for the shell and along the axis where it's largest in HSE06, in MHz", "methods_and_checks": ["These are calculated by DFT in VASP, in HSE06, a dielectric-dependent PBE0, r²SCAN and PBEsol, all at HSE06's static structure, with no spin–orbit coupling. Even in the hybrids, a small isotropic part can be off by tens of per cent or more for that reason, as each record's tests on radicals show. Each cell has one k-point. For the same spin density a coupling goes as 1/S. Against measured couplings, HSE06's median error in size was 7% for nuclei other than transition-metal guests' own, which passed our check, and 39% for those, which missed it: d³ and d⁵ ions were too small, and the d⁷ and d⁸ ions of Co, Ni and Cu too large."], "members": [{"member": "F_O, S = 1/2", "note": "a small coupling of Zr is rough; the PAW file's error in its metal's a is large", "HSE06": -18.7, "DD-PBE0": -18.6, "r²SCAN": -22.3, "PBEsol": -22.7}, {"member": "H_i, S = 1/2", "note": "a small coupling of Zr is rough; the PAW file's error in its metal's a is large", "HSE06": -19.9, "DD-PBE0": -19.9, "r²SCAN": -23.3, "PBEsol": -22.4}, {"member": "La_Zr, S = 1/2", "note": "a small coupling of Zr is rough; the PAW file's error in its metal's a is large", "HSE06": -25.3, "DD-PBE0": -25.6, "r²SCAN": -25.1, "PBEsol": -21.9}], "agreement": {"margin": 1.0, "all methods": {"on_each_member's_sign": {"agree": 3, "disagree": 0}, "on_each_pair's_order": {"agree": 0, "disagree": 0, "too_close_to_tell": 3}}, "DD-PBE0 against HSE06": {"on_each_member's_sign": {"agree": 3, "disagree": 0}, "on_each_pair's_order": {"agree": 3, "disagree": 0}, "mean_difference": -0.0667, "mean_absolute_difference_as_percent_of_the_mean_size": 0.6, "mean_absolute_difference_in_changes_between_members_as_percent_of_their_mean_size": 6.1}, "r²SCAN against HSE06": {"on_each_member's_sign": {"agree": 3, "disagree": 0}, "on_each_pair's_order": {"agree": 2, "disagree": 0, "too_close_to_tell": 1}, "mean_difference": -2.27, "mean_absolute_difference_as_percent_of_the_mean_size": 11.3, "mean_absolute_difference_in_changes_between_members_as_percent_of_their_mean_size": 57.6}, "PBEsol against HSE06": {"on_each_member's_sign": {"agree": 3, "disagree": 0}, "on_each_pair's_order": {"agree": 0, "disagree": 0, "too_close_to_tell": 3}, "mean_difference": -1.03, "mean_absolute_difference_as_percent_of_the_mean_size": 15.5, "mean_absolute_difference_in_changes_between_members_as_percent_of_their_mean_size": 112.1}}}, {"quantity": "the principal hyperfine coupling of ²⁹Si, for the shell and along the axis where it's largest in HSE06, in MHz", "methods_and_checks": ["These are calculated by DFT in VASP, in HSE06, a dielectric-dependent PBE0, r²SCAN and PBEsol, all at HSE06's static structure, with no spin–orbit coupling. Even in the hybrids, a small isotropic part can be off by tens of per cent or more for that reason, as each record's tests on radicals show. Each cell has one k-point. For the same spin density a coupling goes as 1/S. Against measured couplings, HSE06's median error in size was 7% for nuclei other than transition-metal guests' own, which passed our check, and 39% for those, which missed it: d³ and d⁵ ions were too small, and the d⁷ and d⁸ ions of Co, Ni and Cu too large."], "members": [{"member": "F_O, S = 1/2", "note": "a small coupling of Zr is rough; the PAW file's error in its metal's a is large", "HSE06": 104.0, "DD-PBE0": 104.0, "r²SCAN": 107.0, "PBEsol": 76.0}, {"member": "H_i, S = 1/2", "note": "a small coupling of Zr is rough; the PAW file's error in its metal's a is large", "HSE06": 67.1, "DD-PBE0": 68.0, "r²SCAN": 64.9, "PBEsol": 34.1}, {"member": "La_Zr, S = 1/2", "note": "a small coupling of Zr is rough; the PAW file's error in its metal's a is large", "HSE06": -141.0, "DD-PBE0": -144.0, "r²SCAN": -118.0, "PBEsol": -115.0}], "agreement": {"margin": 1.0, "all methods": {"on_each_member's_sign": {"agree": 3, "disagree": 0}, "on_each_pair's_order": {"agree": 3, "disagree": 0}}, "DD-PBE0 against HSE06": {"on_each_member's_sign": {"agree": 3, "disagree": 0}, "on_each_pair's_order": {"agree": 3, "disagree": 0}, "mean_difference": -0.7, "mean_absolute_difference_as_percent_of_the_mean_size": 1.2, "mean_absolute_difference_in_changes_between_members_as_percent_of_their_mean_size": 1.6}, "r²SCAN against HSE06": {"on_each_member's_sign": {"agree": 3, "disagree": 0}, "on_each_pair's_order": {"agree": 3, "disagree": 0}, "mean_difference": 7.93, "mean_absolute_difference_as_percent_of_the_mean_size": 9.0, "mean_absolute_difference_in_changes_between_members_as_percent_of_their_mean_size": 10.3}, "PBEsol against HSE06": {"on_each_member's_sign": {"agree": 3, "disagree": 0}, "on_each_pair's_order": {"agree": 3, "disagree": 0}, "mean_difference": -11.7, "mean_absolute_difference_as_percent_of_the_mean_size": 27.9, "mean_absolute_difference_in_changes_between_members_as_percent_of_their_mean_size": 24.1}}}, {"quantity": "the principal hyperfine coupling of ⁹¹Zr, for the shell and along the axis where it's largest in HSE06, in MHz", "methods_and_checks": ["These are calculated by DFT in VASP, in HSE06, a dielectric-dependent PBE0, r²SCAN and PBEsol, all at HSE06's static structure, with no spin–orbit coupling. Even in the hybrids, a small isotropic part can be off by tens of per cent or more for that reason, as each record's tests on radicals show. Each cell has one k-point. For the same spin density a coupling goes as 1/S. Against measured couplings, HSE06's median error in size was 7% for nuclei other than transition-metal guests' own, which passed our check, and 39% for those, which missed it: d³ and d⁵ ions were too small, and the d⁷ and d⁸ ions of Co, Ni and Cu too large."], "members": [{"member": "F_O, S = 1/2", "note": "a small coupling of Zr is rough; the PAW file's error in its metal's a is large", "HSE06": 115.0, "DD-PBE0": 129.0, "r²SCAN": 98.3, "PBEsol": 86.4}, {"member": "H_i, S = 1/2", "note": "a small coupling of Zr is rough; the PAW file's error in its metal's a is large", "HSE06": 90.9, "DD-PBE0": 99.6, "r²SCAN": 74.8, "PBEsol": 74.1}, {"member": "La_Zr, S = 1/2", "note": "a small coupling of Zr is rough; the PAW file's error in its metal's a is large", "HSE06": -39.3, "DD-PBE0": -27.7, "r²SCAN": -44.0, "PBEsol": -50.9}], "agreement": {"margin": 1.0, "all methods": {"on_each_member's_sign": {"agree": 3, "disagree": 0}, "on_each_pair's_order": {"agree": 3, "disagree": 0}}, "DD-PBE0 against HSE06": {"on_each_member's_sign": {"agree": 3, "disagree": 0}, "on_each_pair's_order": {"agree": 3, "disagree": 0}, "mean_difference": 11.4, "mean_absolute_difference_as_percent_of_the_mean_size": 14.0, "mean_absolute_difference_in_changes_between_members_as_percent_of_their_mean_size": 3.4}, "r²SCAN against HSE06": {"on_each_member's_sign": {"agree": 3, "disagree": 0}, "on_each_pair's_order": {"agree": 3, "disagree": 0}, "mean_difference": -12.5, "mean_absolute_difference_as_percent_of_the_mean_size": 15.3, "mean_absolute_difference_in_changes_between_members_as_percent_of_their_mean_size": 7.8}, "PBEsol against HSE06": {"on_each_member's_sign": {"agree": 3, "disagree": 0}, "on_each_pair's_order": {"agree": 3, "disagree": 0}, "mean_difference": -19.0, "mean_absolute_difference_as_percent_of_the_mean_size": 23.2, "mean_absolute_difference_in_changes_between_members_as_percent_of_their_mean_size": 11.0}}}]}